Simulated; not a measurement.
{"property": "nucleation of a metal on a surface: a small cluster, flat against heaped", "metal": "Mn", "atoms": 2, "substrate": "TiN(111), with a full layer of O in the places of the next N", "series": ["Mn clusters on TiN(111), with a full layer of O in the places of the next N, by the number of atoms", "Clusters of 2 atoms on TiN(111), with a full layer of O in the places of the next N, by the metal", "Clusters of 2 Mn atoms, by the substrate"], "slab": "The slab was cut from the bulk crystal, with 7 atomic layers, of which 4 are Ti. The lowest 3 are held at the bulk's places. A held layer of O covers its back. Its cell has 108 atoms. The full, ordered layer is an idealised ending.", "method": "Plane-wave PAW DFT, with a dipole correction, a 3×3 k-mesh and 0.15 eV of Gaussian smearing, from which the energies are extrapolated to none. r²SCAN+rVV10 (cutoff 570 eV) chose the structures. RPBE (510 eV) and PBEsol (510 eV) relaxed those again wherever they give a value, with no wider search. All are on r²SCAN+rVV10's lattice. In the DFT code each final energy had a search for lower electronic states with collinear spins, which doesn't try every magnetic order. There is no spin–orbit, zero-point or thermal term, and no vibrations were calculated. The free atom is in each method's lowest state, which needn't be the real atom's.", "search": "The learned potentials PET-MAD-S v1.6.0 and PET-OMat-S v1.0.0 (with D3) and a third one relaxed 350 random, grown and altered starts, and any that split or came within 4.3 Å of its periodic image was dropped. r²SCAN+rVV10 at 450 eV on a 2×2 k-mesh shifted off Γ began to relax 13 of their low structures, and went on with 5, of which 3 had the full settings. A potential also chose some of the relaxations' steps, but every structure here ends on DFT's own forces (at most 0.06 eV/Å, or 0.08 in the other relaxed methods).", "definitions": "A cluster is heaped if an atom sits on top of others, or stands over 1.2 Å above one and clearly further from the slab, so an upright one counts. Any other is called flat, and can be tilted, puckered or even three-dimensional. Either may be a saddle. One under which a bond of the slab has parted counts apart, as reacted. Reactions, alloying and defects weren't searched for. But for their difference, the energies are of the lower of flat and heaped, and a positive binding is a gain.", "known_errors": "This method missed our own marks against measurements. In r²SCAN+rVV10, dimers' binding on metals had a median error of 47% (0.09 eV; always guessing the measured median gives 34%), too strong in 6 of 14, with the right sign in 10 of 11 changes over 0.1 eV. Lone atoms' binding, nearly all on metals, had a median error of 26% (0.53 eV; always guessing the measured median gives 15%), too strong in 21 of 26, with the right sign in 48 of 62 changes over 0.1 eV. Whether the flat cluster of six is the lower gave the observed wetting in 50 of 59 pairs, and wrongly said 'wets' in 9 and 'does not wet' in 0, while guessing that metals alone are wetted gets 50. No nitride, silica or passivated face was among these. A search of twice the effort from another seed, on 25 random pairs of this sort, ended over 0.1 eV lower for 8 of 129 structures and as much higher for 1 (by at most 1.2 eV, or 11% of that one's binding against free atoms). It found 6 forms that the first hadn't, and missed 3. With a denser mesh (and a metal one layer thicker) or a wider sheet, the binding per atom of 12 clusters of four against free atoms moved by at most 0.09 eV (2%). Heaped less flat moved by at most 0.11 eV (10% of its mean size), but for one case whose new search missed the lowest heap, by 2.0 eV.", "energies_eV": {"heaped less flat, for the whole cluster (positive if flat is lower)": {"r²SCAN+rVV10": 1.36, "RPBE": 0.54, "PBEsol": 1.08}, "binding per atom, against lone adatoms": {"r²SCAN+rVV10": -0.06, "RPBE": -0.18, "PBEsol": -0.26}, "binding of the last atom, against a lone adatom": {"r²SCAN+rVV10": -0.11, "RPBE": -0.36, "PBEsol": -0.52}, "binding per atom, against free atoms": {"r²SCAN+rVV10": 2.67, "RPBE": 1.9, "PBEsol": 2.76}}, "agreement_on_the_sign": {"heaped less flat, for the whole cluster (positive if flat is lower)": "all 3 methods agree", "binding per atom, against lone adatoms": "all 3 methods agree"}, "structures_in_r²SCAN+rVV10": {"surface_cell_ang": [[10.35, 0.0], [-5.17, 8.96]], "flat": {"shape": "a line", "raised_atoms": 0, "distances_between_neighbours_ang": [3.06], "each_atom's_nearest_in_the_slab_ang": ["O 2.05, O 2.07, O 2.15", "O 2.05, O 2.07, O 2.15"], "heights_over_the_clean_slab's_highest_atom_but_H_ang": [1.4, 1.4], "largest_move_of_a_slab_atom_but_H_ang": 0.18, "bader_charge_e": 2.18, "atoms'_Hirshfeld_moments_muB": [5.0, 5.0], "moment_of_the_cell_muB": 10.6, "work_function_eV": 4.06, "binding_within_the_cluster_lifted_off_and_frozen_eV": 0.31, "binding_of_that_frozen_cluster_to_the_slab_eV": 5.03, "distance_to_its_periodic_image_ang": 7.9, "atoms_from_its_middle_ang": ["Mn 0.00 -1.53 0.00", "Mn 0.00 1.53 0.00"], "nearest_slab_atoms_ang": ["O 0.84 -2.91 -1.26", "O 0.84 2.91 -1.26", "O -1.62 -1.49 -1.29", "O -1.62 1.50 -1.29", "O 0.85 0.00 -1.25", "Ti -0.86 -3.04 -2.42", "Ti -0.86 3.04 -2.42", "Ti 1.79 -1.48 -2.42", "Ti 1.79 1.48 -2.42", "Ti -0.86 0.00 -2.49"]}, "heaped": {"shape": "a line", "raised_atoms": 1, "distances_between_neighbours_ang": [2.6], "each_atom's_nearest_in_the_slab_ang": ["O 2.05, O 2.05, O 2.05", "O 4.14"], "heights_over_the_clean_slab's_highest_atom_but_H_ang": [1.34, 3.94], "largest_move_of_a_slab_atom_but_H_ang": 0.14, "bader_charge_e": 1.33, "atoms'_Hirshfeld_moments_muB": [-4.6, 4.8], "moment_of_the_cell_muB": 0.1, "work_function_eV": 3.05, "binding_within_the_cluster_lifted_off_and_frozen_eV": 0.61, "binding_of_that_frozen_cluster_to_the_slab_eV": 3.37, "distance_to_its_periodic_image_ang": 10.3, "atoms_from_its_middle_ang": ["Mn 0.03 -0.02 -1.30", "Mn -0.03 0.02 1.30"], "nearest_slab_atoms_ang": ["O 0.86 -1.45 -2.52", "O -1.61 -0.02 -2.52", "O 0.86 1.40 -2.53", "Ti -0.85 -1.55 -3.68", "Ti 1.80 -0.02 -3.68", "Ti -0.85 1.51 -3.68"]}}, "lone_adatom": {"binding_against_the_free_atom_eV": {"r²SCAN+rVV10": 2.72, "RPBE": 2.08, "PBEsol": 3.02}, "in_r²SCAN+rVV10": {"each_atom's_nearest_in_the_slab_ang": ["O 2.01, O 2.01, O 2.01"], "heights_over_the_clean_slab's_highest_atom_but_H_ang": [1.26], "largest_move_of_a_slab_atom_but_H_ang": 0.15, "bader_charge_e": 1.36, "atoms'_Hirshfeld_moments_muB": [4.6], "moment_of_the_cell_muB": 4.7, "work_function_eV": 4.13}}, "free_atom's_unpaired_electrons": {"r²SCAN+rVV10": 5.0, "RPBE": 5.0, "PBEsol": 5.0}, "clean_slab_in_r²SCAN+rVV10": {"work_function_eV": 5.64}, "run_times": ["relaxations with a learned potential, and not DFT, 5 runs (109 to 110 atoms): 1 to 13 s each on one shared H100.", "search for a cluster's structures on the learned potential PET-MAD-S v1.6.0, 2 runs (109 to 110 atoms): 150 to 453 s each on 8 vCPUs (AMD EPYC, Intel Xeon).", "search for a cluster's structures on the learned potential PET-OMat-S v1.0.0, 2 runs (109 to 110 atoms): 169 to 217 s each on 8 vCPUs (AMD EPYC, Intel Xeon).", "r²SCAN+rVV10 points of a first look at a cluster, in the DFT code, 6 runs (109 to 110 atoms): 96 to 245 s each on 16 vCPUs (AMD EPYC, AMD EPYC 9755, Intel Xeon).", "r²SCAN+rVV10 points of a first look at a cluster (first steps chosen on PET-MAD-S v1.6.0, corrected to them), in the DFT code, 9 runs (109 to 110 atoms): 185 to 623 s each on 16 vCPUs (AMD EPYC, AMD EPYC 9755, Intel Xeon).", "r²SCAN+rVV10 points of a first look at a cluster (first steps chosen on PET-OMat-S v1.0.0, corrected to them), in the DFT code, 5 runs (109 to 110 atoms): 148 to 188 s each on 16 vCPUs (AMD EPYC, Intel Xeon).", "r²SCAN+rVV10 points that relax a cluster (first steps chosen on PET-MAD-S v1.6.0, corrected to them), in the DFT code, 5 runs (109 to 110 atoms): 192 to 656 s each on 16 vCPUs (AMD EPYC, Intel Xeon).", "r²SCAN+rVV10 points that relax a cluster, with the search for lower states, in the DFT code (110 atoms): 507 s on 32 vCPUs (AMD EPYC).", "r²SCAN+rVV10 points that relax a cluster, with the search for lower states (first steps chosen on PET-OMat-S v1.0.0, corrected to them), in the DFT code, 2 runs (109 to 110 atoms): 288 to 422 s each on 32 vCPUs (AMD EPYC).", "r²SCAN+rVV10 points that relax a cluster, with the search for lower states (first steps chosen on PET-MAD-S v1.6.0, corrected to them), in the DFT code (110 atoms): 738 s on 32 vCPUs (AMD EPYC).", "RPBE points that relax a cluster, with the search for lower states, in the DFT code (110 atoms): 333 s on 32 vCPUs (Intel Xeon).", "PBEsol points that relax a cluster, with the search for lower states, in the DFT code (110 atoms): 464 s on 32 vCPUs (AMD EPYC).", "r²SCAN+rVV10 single points of a cluster lifted off its slab, with the search for lower states, in the DFT code, 2 runs (2 atoms): 90 to 314 s each on 8 vCPUs (AMD EPYC, Intel Xeon).", "RPBE points that relax a cluster, with the search for lower states (first steps chosen on PET-MAD-S v1.6.0, corrected to them), in the DFT code (110 atoms): 722 s on 32 vCPUs (Intel Xeon).", "PBEsol points that relax a cluster, with the search for lower states (first steps chosen on PET-MAD-S v1.6.0, corrected to them), in the DFT code (110 atoms): 1,047 s on 32 vCPUs (Intel Xeon).", "r²SCAN+rVV10 relaxation of a clean slab (108 atoms): 559 s on 16 vCPUs (AMD EPYC).", "test of whether clusters break a slab's bonds, on the learned potential PET-MAD-S v1.6.0 (112 atoms): 141 s on 4 vCPUs (Intel Xeon).", "test of whether clusters break a slab's bonds, on the learned potential PET-OMat-S v1.0.0 (112 atoms): 65 s on 4 vCPUs (Intel Xeon).", "drawing of a cluster's random starts, 14 runs (109 to 114 atoms): 3 to 4 s each on 4 vCPUs (AMD EPYC, Intel Xeon).", "r²SCAN+rVV10 points that relax a cluster (first steps chosen on PET-OMat-S v1.0.0, corrected to them), in the DFT code (109 atoms): 252 s on 16 vCPUs (Intel Xeon).", "RPBE relaxation of a clean slab, 2 runs (108 atoms): 32 to 301 s each on 16 vCPUs (AMD EPYC).", "RPBE points that relax a cluster, with the search for lower states (first steps chosen on PET-OMat-S v1.0.0, corrected to them), in the DFT code (109 atoms): 309 s on 32 vCPUs (AMD EPYC 9755).", "PBEsol relaxation of a clean slab, 2 runs (108 atoms): 33 to 298 s each on 16 vCPUs (AMD EPYC).", "PBEsol points that relax a cluster, with the search for lower states (first steps chosen on PET-OMat-S v1.0.0, corrected to them), in the DFT code (109 atoms): 353 s on 32 vCPUs (AMD EPYC 9755).", "r²SCAN+rVV10 single point of a clean slab, with the search for lower states, in the DFT code (108 atoms): 525 s on 16 vCPUs (AMD EPYC).", "r²SCAN+rVV10 states of a free atom in the DFT code (1 atoms): 38 s on 8 vCPUs (AMD EPYC).", "RPBE single point of a clean slab, with the search for lower states, in the DFT code (108 atoms): 273 s on 16 vCPUs (AMD EPYC).", "RPBE states of a free atom in the DFT code (1 atoms): 37 s on 8 vCPUs (Intel Xeon).", "PBEsol single point of a clean slab, with the search for lower states, in the DFT code (108 atoms): 321 s on 16 vCPUs (AMD EPYC).", "PBEsol states of a free atom in the DFT code (1 atoms): 24 s on 8 vCPUs (Intel Xeon)."]}